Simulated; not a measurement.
{"formula": "ZnSb2F12", "space_group": "P-1", "property": "lattice thermal conductivity", "of": {"temperature_K": 300}, "method": {"name": "the phonons' Boltzmann equation with three-phonon, four-phonon and isotope scattering, and wave-like tunnelling between branches, on forces from r²SCAN+rVV10", "program": "The DFT code, phono3py 4.13 and FourPhonon 1.3, with our own scripts for the force constants", "known_error": "Our test against measurement left out runs that failed such a check."}, "notes": ["The crystal is taken as perfectly ordered, and any mixing of its elements on one kind of site, as in a solid solution, would usually lower the conductivity, and greatly if their masses differ widely.", "An element's sites are numbered in the order in which the structure lists them.", "Wavevectors q are in the reciprocal axes of the conventional cell.", "The values leave out spin–orbit coupling.", "The remaining notes are on the crystal's structure and ground state.", "The gap of a halide in r²SCAN+rVV10 is typically 25 to 35% too narrow, by our tests."], "caution": "Some of these results are doubtful; see the notes after them.", "structure": {"cell": {"a": 4.925, "b": 5.368, "c": 8.499, "alpha": 74.48, "beta": 89.79, "gamma": 62.98}, "sites": [["Zn", "1a", 0, 0, 0], ["Sb", "2i", 0.2621, 0.5117, 0.7331], ["F", "2i", -0.0002, 0.7324, 0.8714], ["F", "2i", 0.036, 0.2588, 0.4489], ["F", "2i", 0.068, 0.2632, 0.8011], ["F", "2i", 0.4539, 0.7454, 0.7134], ["F", "2i", 0.4595, 0.7435, 0.061], ["F", "2i", 0.4606, 0.7447, 0.3698]], "relaxed_in": "r²SCAN+rVV10", "starting_structure": "a guess, made by putting other elements into another crystal's structure, and relaxing or resizing it with learned potentials"}, "values": {"conductivity_W_per_m_K": null}, "ground_state": {"method": "r²SCAN+rVV10", "program": "dft", "energy_above_hull_meV_per_atom": 0, "magnetic_order": "none"}, "notes_on_the_results": {"notes": ["The conductivity isn't settled, since much of the heat would pass by tunnelling between modes, which this method overestimates in a crystal of weakly bound layers, chains or molecules.", "The solution itself came to 1.37 W/(m K), as a mean over directions. That and the figures below may be far off, and count as no values. The force constants were fitted to the forces in 142 randomly displaced supercells, with Born charges found by perturbation theory with r²SCAN.", "By direction, the solution came to 1.41 W/(m K) along a, 1.65 along b and 1.05 along c, and its principal values are 1.00, 1.41 and 1.70. The lowest lies 3° from the normal to a and b. The lowest isn't settled, since much of it is tunnelling between modes, which this method overestimates across weakly bound layers or chains.", "The heat capacity is 2.63 MJ/(m³ K). In displacements as large as classical thermal motion's, the cubic forces are 17% of the harmonic ones. The strongest bonds set that figure, which says little of a loosely held atom. Over all the modes, most of which carry little heat, the phonons' widths are on average 3.5% of their frequencies. Four-phonon collisions make 18% of the scattering of those that carry the heat.", "Half of the heat is carried by phonons below 46 cm⁻¹, and nine tenths below 223, in a spectrum that reaches 720 and whose widest gap runs from 360 to 481. Half is carried by free paths of over 7.8 nm, in modes that hold 1.4% of the heat capacity. Half is carried by phonons that are faster than 1.8 km/s, and half by those that live longer than 4.2 ps. These medians follow whichever modes still carry the heat, so more scattering can raise them.", "By frequency, in steps of 50 cm⁻¹ from zero, the shares of the heat are 57, 25, 4, 3, 3, 3 and 1%, with 4% above 350. By branch, counted from the lowest at each wavevector, the first 6 carry 23, 28, 24, 3, 2 and 1%, and the other 39 together 19%.", "These are the 8 modes with the largest shares of the heat on this mesh of 495 wavevectors, each with its number of equivalent wavevectors, its frequency, speed and lifetime, and their joint share: branch 3 at q = (0, 1/9, 0), ×2, 32 cm⁻¹, 3.7 km/s, 15 ps, 2.9%; branch 3 at q = (1/11, 1/9, 0), ×2, 28 cm⁻¹, 3.6 km/s, 12 ps, 2.2%; branch 2 at q = (1/11, 1/9, 0), ×2, 16 cm⁻¹, 2.4 km/s, 23 ps, 1.8%; branch 3 at q = (1/11, 0, 0), ×2, 23 cm⁻¹, 3.3 km/s, 13 ps, 1.8%; branch 2 at q = (1/11, 0, 0), ×2, 14 cm⁻¹, 2.1 km/s, 29 ps, 1.6%; branch 2 at q = (0, 1/9, 0), ×2, 17 cm⁻¹, 2.1 km/s, 22 ps, 1.4%; branch 1 at q = (0, 1/9, 0), ×2, 17 cm⁻¹, 2.1 km/s, 19 ps, 1.2%; branch 3 at q = (0, 0, 1/5), ×2, 25 cm⁻¹, 2.9 km/s, 8.3 ps, 1.1%. The modes nearest Γ also stand for the longer waves that the mesh misses, so their shares, and those of the lowest frequencies, depend on the mesh. The four-phonon rates are sampled at random, so the lifetime and share of a mode that is scattered mostly that way can be far off.", "It would be 22% higher without four-phonon scattering, the same with one isotope of each element, and the same by relaxation times, which treat every collision as resisting the flow. Tunnelling between modes gives 20% of it, or 0.27 W/(m K), which is left out of the shares of the heat above. Our own correction for the longest sound waves, which phono3py's mesh samples poorly, gives 10% of the conductivity. In grains of 100 nm, whose walls scatter every phonon, it is 1.23 W/(m K), or 90% as much. That includes 0.28 W/(m K) of tunnelling, which was calculated again with the walls' scattering added to the modes' widths. Of the heat in those grains, tunnelling aside, half is carried below 49 cm⁻¹ and nine tenths below 248, and the lowest three branches carry 71%. Tunnelling isn't calculated again for the mean values without four-phonon scattering and with one isotope of each element, but is held at 0.27 W/(m K).", "By the fitted force constants, the lowest optical mode at Γ is 77 cm⁻¹, with 53% of its kinetic energy on F (21% on F4) and 47% on Sb; and the lowest mode of the waves that double the cell, at q = (0, 0, 1/2), is 31 cm⁻¹, moving the atoms mostly along a, with 44% of its kinetic energy on Sb, 42% on F (11% on F5) and 14% on Zn. Under 40 cm⁻¹ the fit can be off by tens of cm⁻¹, and can hide a weak instability. A mode can be low because its atoms are heavy, so these shares needn't show which atom is held most loosely.", "A separate calculation of its harmonic spectrum, by frozen waves, found no imaginary mode at its own wavevectors."]}, "run_times": {"this_property": ["Drawing of randomly displaced supercells: 3 s on 4 vCPUs (AMD EPYC).", "r²SCAN+rVV10 single point, 132 runs: from 4 s (45 atoms, 2×2×2 k-mesh) to 15 s (75 atoms, 2×2×2 k-mesh) on 16 vCPUs, summing to 21 min.", "r²SCAN+rVV10 single point, 14 runs (45 atoms, 6 k-points): 15 to 18 s each on 4 vCPUs (AMD EPYC), summing to 3.8 min.", "r²SCAN DFPT permittivity and Born charges with their ground state (15 atoms, 60 k-points, further k-points of its own for the field's response): 17 s on 16 vCPUs (AMD EPYC).", "phono3py and FourPhonon, phonon Boltzmann transport with three-phonon scattering and randomly sampled four-phonon processes, after a fit of force constants to given forces (15 atoms, 495 three-phonon q-points): 12 min on 16 vCPUs (AMD EPYC).", "Together these used 9.1 vCPU-hours."]}}